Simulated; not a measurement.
{"subject": "Diffusion of Mg in place of Si, with one Si vacancy, along the (110) twin boundary of NiSi (MnP type)", "series": ["Vacancies, alone or with a guest, diffusing along the (110) twin boundary of NiSi (MnP type), in which the moving element changes", "Diffusion of Mg in place of Si, with one Si vacancy, along grain boundaries of NiSi (MnP type), in which the boundary changes"], "method": "Plane-wave PAW r²SCAN, at a cutoff of 480 eV, with no spin–orbit coupling, zero-point energy, tunnelling or entropy. The periodic cell has 144 sites and one defect, 8.3 Å from its images. Its size is fixed, as are the atoms at its second boundary, 12.5 Å away. The perfect crystal's cell has 96 sites, and meshes that are about as dense. A learned potential proposed the defect's forms and the hops between them, some of several atoms at once, within about 4.5 Å of the boundary. An optimiser of ours then relaxed on r²SCAN's forces the forms that might be lowest, and the forms and saddles of the lowest routes, aiming at 0.03 eV/Å, on 6 k-points and with a Gaussian smearing of 0.25 eV. Those runs had no spin. It passed by those of the host's hops that the potential, corrected by the case's DFT results, put about 0.3 eV or more under their route's top. Hops in which atoms pass from site to site in a ring round the cell, or that take an antisite about half its width from the rest of the defect, were left out. Each relaxed hop was traced from end to end, in steps that move no atom by more than about 1 Å, so a short one may have no points but its ends and its top. No frequencies were calculated. Each energy is a single point on 36 k-points, with a search for lower electronic states, extrapolated from a smearing of 0.15 eV. There the program solves a few k-points and interpolates to the rest, and the search's trials take a coarser mesh. The other methods are such single points on r²SCAN's deciding structures, on 36 k-points, scaled to their own volume of NiSi: PBEsol (360 eV, lengths × 0.9978) and RPBE (360 eV, lengths × 1.0162). Lengths, charges and moments are r²SCAN's. A route is a chain of hops that carries Mg on without end, at least partly along the named direction, and its migration barrier is its highest point over that defect's lowest form. A guest and its vacancy or extra atom travel together, within about half the cell's width, so routes on which they part are left out. Of the host's atoms only Si was sent from site to site, so forms and routes with antisites weren't sought, though any that turned up count. They could raise or lower the barrier. Each migration barrier counts from the lowest state in its own cell, so where the boundary binds the mover it can have a higher one than the crystal and still carry more.", "known_errors": "In random cases without a gap, a second search, twice as hard and on another potential, changed the easiest direction's value by 0.03 eV on average (2% of the mean value), and by over 0.1 eV in 4 of 32, and the other direction's by 0.02 eV on average (1% of the mean value), and by over 0.1 eV in 3 of 32. In tests, mostly of metals' grain boundaries, a new search in a cell of about twice the area changed the easiest direction's value by 0.15 eV on average (8% of the mean value), and by over 0.1 eV in 7 of 12, and the other direction's by 0.13 eV on average (6% of the mean value), and by over 0.1 eV in 3 of 11. One ordered boundary or interface at 0 K isn't a real one, which is more disordered and has many routes. ", "lab_check": "Too few measurements could be compared to pass or fail our migration barriers in conducting compounds. The mean error of r²SCAN was 1.56 eV for 3 loosely measured activation energies of guests in films of TiN (205% of their size, with all of ours too high). Such measurements disagree widely, and a film may have open gaps between its grains.", "clean_boundary": {"method": "r²SCAN", "crystal": "MnP type", "disorientation_deg": 66.63, "energy_J_m2": 0.647, "excess_volume_A": -0.05, "work_of_separation_J_m2": 3.24, "roomiest_hole_radius_A": 1.94, "roomiest_hole_radius_in_the_bulk_A": 1.93, "repeat_in_coincidence_cells": 1, "found_by": "A search of 999 trials on interatomic potentials, ranked by the learned PET-MAD, varied the grains' slide, the boundary's number of atoms and its repeat, at the crystal's composition. r²SCAN relaxed the lowest candidates, and this is the lowest of those that ended soundly, or the simplest that ties with it."}, "in_the_perfect_crystal": [{"defect": "Mg in place of Si, with one Si vacancy", "searched": {"PET-MAD": {"starts": 53, "forms": 28, "paths": 196}, "r²SCAN": {"forms": 19, "paths": 5, "further_tops_looked_at": 7}}, "forms": [{"form": "A", "Mg": {"neighbours_A": {"Ni": [2.45, 2.47, 2.48, 2.53, 2.54, 2.63], "Si": [2.72, 2.77, 2.95, 2.95, 3.01]}, "next_atom_beyond_those_A": 3.13, "Voronoi_volume_A3": 13.9, "from_the_nearest_Si_site_A": 0.29, "Bader_charge_e": 1.59}, "emptiest_Si_site_before_it_was_emptied": {"neighbours_A": {"Ni": [2.26, 2.31, 2.31, 2.36, 2.39, 2.39], "Si": [2.65, 2.65]}, "next_atom_beyond_those_A": 3.16, "Voronoi_volume_A3": 12.3}, "nearest_atom_to_that_site_now_A": 2.0, "Mg_to_that_A": 4.42, "over_the_lowest_form_eV": {"r²SCAN": 0.0}}, {"form": "B", "Mg": {"neighbours_A": {"Ni": [2.42, 2.43, 2.49, 2.49, 2.5, 2.59], "Si": [2.73, 2.73, 2.97, 3.0]}, "next_atom_beyond_those_A": 3.11, "Voronoi_volume_A3": 13.8, "from_the_nearest_Si_site_A": 0.22, "Bader_charge_e": 1.59}, "emptiest_Si_site_before_it_was_emptied": {"neighbours_A": {"Ni": [2.26, 2.31, 2.31, 2.36, 2.39, 2.39], "Si": [2.65, 2.65]}, "next_atom_beyond_those_A": 3.16, "Voronoi_volume_A3": 12.3}, "nearest_atom_to_that_site_now_A": 2.25, "Mg_to_that_A": 5.07, "over_the_lowest_form_eV": {"r²SCAN": 0.05}}, {"form": "C", "Mg": {"neighbours_A": {"Ni": [2.41, 2.46, 2.47, 2.48, 2.52, 2.61], "Si": [2.74, 2.78, 2.91, 3.04]}, "next_atom_beyond_those_A": 3.14, "Voronoi_volume_A3": 13.9, "from_the_nearest_Si_site_A": 0.22, "Bader_charge_e": 1.59}, "emptiest_Si_site_before_it_was_emptied": {"neighbours_A": {"Ni": [2.26, 2.31, 2.31, 2.36, 2.39, 2.39], "Si": [2.65, 2.65]}, "next_atom_beyond_those_A": 3.16, "Voronoi_volume_A3": 12.3}, "nearest_atom_to_that_site_now_A": 2.06, "Mg_to_that_A": 4.46, "over_the_lowest_form_eV": {"r²SCAN": 0.08}}, {"form": "D", "Mg": {"neighbours_A": {"Ni": [2.38, 2.48, 2.51, 2.51, 2.52, 2.73], "Si": [2.65, 2.88, 3.03]}, "next_atom_beyond_those_A": 3.22, "Voronoi_volume_A3": 15.2, "from_the_nearest_Si_site_A": 0.31, "Bader_charge_e": 1.58}, "emptiest_Si_site_before_it_was_emptied": {"neighbours_A": {"Ni": [2.26, 2.31, 2.31, 2.36, 2.39, 2.39], "Si": [2.65, 2.65]}, "next_atom_beyond_those_A": 3.16, "Voronoi_volume_A3": 12.3}, "nearest_atom_to_that_site_now_A": 2.27, "Mg_to_that_A": 2.36, "over_the_lowest_form_eV": {"r²SCAN": 0.13}}, {"form": "E", "Mg": {"neighbours_A": {"Ni": [2.57, 2.58, 2.78, 2.93, 2.97, 3.0], "Si": [2.76, 2.76, 2.78, 2.94, 3.06]}, "next_atom_beyond_those_A": 3.32, "Voronoi_volume_A3": 17.1, "from_the_nearest_Si_site_A": 0.98, "Bader_charge_e": 1.62}, "emptiest_Si_site_before_it_was_emptied": {"neighbours_A": {"Ni": [2.26, 2.31, 2.31, 2.36, 2.39, 2.39], "Si": [2.65, 2.65]}, "next_atom_beyond_those_A": 3.16, "Voronoi_volume_A3": 12.3}, "nearest_atom_to_that_site_now_A": 1.85, "Mg_to_that_A": 1.85, "host_atoms_well_off_their_sites": 2, "over_the_lowest_form_eV": {"r²SCAN": 0.86}}], "main_hops": [{"hop": 1, "between_forms": ["D", "D"], "atoms_that_move_A": [["Mg", 2.09]], "Mg_at_the_top": {"neighbours_A": {"Ni": [2.3, 2.3]}, "next_atom_beyond_those_A": 2.68, "Voronoi_volume_A3": 15.8, "Bader_charge_e": 1.59}, "top_over_its_two_ends_eV": {"r²SCAN": [0.22, 0.22]}, "top_over_the_lowest_form_eV": {"r²SCAN": 0.35}}, {"hop": 2, "between_forms": ["A", "E"], "atoms_that_move_A": [["Si", 2.37], ["Ni", 1.45], ["Mg", 0.91]], "Mg_at_the_top": {"neighbours_A": {"Ni": [2.49, 2.53, 2.58, 2.59, 2.61, 2.77], "Si": [2.71, 2.88, 2.95, 2.99, 3.01]}, "next_atom_beyond_those_A": 3.2, "Voronoi_volume_A3": 15.3, "Bader_charge_e": 1.6}, "top_over_its_two_ends_eV": {"r²SCAN": [1.34, 0.48]}, "top_over_the_lowest_form_eV": {"r²SCAN": 1.34}}], "lowest_route_in_any_direction": {"hops_in_a_repeat": 18, "repeat_A": 3.35, "highest_hop": 2, "migration_barrier_eV": {"r²SCAN": 1.34, "PBEsol": 1.4, "RPBE": 1.23}}}], "at_the_boundary": [{"defect": "Mg in place of Si, with one Si vacancy", "searched": {"PET-MAD": {"starts": 146, "forms": 117, "paths": 460}, "r²SCAN": {"forms": 11, "paths": 9, "further_tops_looked_at": 8}}, "forms": [{"form": "A", "Mg": {"height_A": 0.1, "neighbours_A": {"Ni": [2.43, 2.5, 2.57, 2.7, 2.74, 2.76, 2.9, 2.92, 2.93], "Si": [2.68, 2.9, 2.97, 3.1]}, "next_atom_beyond_those_A": 3.6, "Voronoi_volume_A3": 15.2, "from_the_nearest_Si_site_A": 0.65, "Bader_charge_e": 1.6}, "emptiest_Si_site_before_it_was_emptied": {"height_A": 0.97, "neighbours_A": {"Ni": [2.28, 2.29, 2.29, 2.31, 2.33], "Si": [2.5, 2.54, 2.6]}, "next_atom_beyond_those_A": 3.17, "Voronoi_volume_A3": 12.1}, "nearest_atom_to_that_site_now_A": 1.86, "Mg_to_that_A": 1.86, "over_the_lowest_form_eV": {"r²SCAN": 0.0}}, {"form": "B", "Mg": {"height_A": 0.57, "neighbours_A": {"Ni": [2.43, 2.46, 2.51, 2.52, 2.65, 2.68, 2.85], "Si": [2.67, 2.67, 3.03]}, "next_atom_beyond_those_A": 3.16, "Voronoi_volume_A3": 14.5, "from_the_nearest_Si_site_A": 0.22, "Bader_charge_e": 1.59}, "emptiest_Si_site_before_it_was_emptied": {"height_A": 0.97, "neighbours_A": {"Ni": [2.28, 2.29, 2.29, 2.31, 2.33], "Si": [2.5, 2.54, 2.6]}, "next_atom_beyond_those_A": 3.17, "Voronoi_volume_A3": 12.1}, "nearest_atom_to_that_site_now_A": 2.14, "Mg_to_that_A": 2.43, "over_the_lowest_form_eV": {"r²SCAN": 0.38}}, {"form": "C", "Mg": {"height_A": 0.73, "neighbours_A": {"Ni": [2.48, 2.48, 2.48, 2.61, 2.64, 2.73, 3.01], "Si": [2.71, 2.72, 2.9, 2.91]}, "next_atom_beyond_those_A": 3.11, "Voronoi_volume_A3": 14.3, "from_the_nearest_Si_site_A": 0.42, "Bader_charge_e": 1.61}, "emptiest_Si_site_before_it_was_emptied": {"height_A": 1.93, "neighbours_A": {"Ni": [2.28, 2.29, 2.3, 2.34, 2.36, 2.4], "Si": [2.59, 2.66]}, "next_atom_beyond_those_A": 3.16, "Voronoi_volume_A3": 12.0}, "nearest_atom_to_that_site_now_A": 1.65, "Mg_to_that_A": 4.18, "over_the_lowest_form_eV": {"r²SCAN": 0.49}}, {"form": "D", "Mg": {"height_A": 1.86, "neighbours_A": {"Ni": [2.38, 2.39, 2.5, 2.58, 2.59, 2.63], "Si": [2.67, 2.71, 2.95, 2.95, 2.98]}, "next_atom_beyond_those_A": 3.01, "Voronoi_volume_A3": 13.8, "from_the_nearest_Si_site_A": 0.39, "Bader_charge_e": 1.59}, "emptiest_Si_site_before_it_was_emptied": {"height_A": 0.41, "neighbours_A": {"Ni": [2.31, 2.33, 2.35, 2.35, 2.44, 2.64, 2.64], "Si": [2.5, 2.6, 2.66]}, "next_atom_beyond_those_A": 3.26, "Voronoi_volume_A3": 11.8}, "nearest_atom_to_that_site_now_A": 2.27, "Mg_to_that_A": 2.93, "over_the_lowest_form_eV": {"r²SCAN": 0.78}}, {"form": "E", "Mg": {"height_A": 0.51, "neighbours_A": {"Ni": [2.44, 2.46, 2.47, 2.51, 2.53, 2.75, 2.78], "Si": [2.54, 2.63, 2.73]}, "next_atom_beyond_those_A": 3.23, "Voronoi_volume_A3": 13.4, "from_the_nearest_Si_site_A": 0.14, "Bader_charge_e": 1.58}, "emptiest_Si_site_before_it_was_emptied": {"height_A": 1.93, "neighbours_A": {"Ni": [2.28, 2.29, 2.3, 2.34, 2.36, 2.4], "Si": [2.59, 2.66]}, "next_atom_beyond_those_A": 3.16, "Voronoi_volume_A3": 12.0}, "nearest_atom_to_that_site_now_A": 2.17, "Mg_to_that_A": 3.14, "over_the_lowest_form_eV": {"r²SCAN": 0.93}}], "main_hops": [{"hop": 1, "between_forms": ["D", "E"], "atoms_that_move_A": [["Mg", 2.81]], "Mg_at_the_top": {"height_A": 1.3, "neighbours_A": {"Ni": [2.24, 2.28]}, "next_atom_beyond_those_A": 2.55, "Voronoi_volume_A3": 16.4, "Bader_charge_e": 1.57}, "top_over_its_two_ends_eV": {"r²SCAN": [1.05, 0.9]}, "top_over_the_lowest_form_eV": {"r²SCAN": 1.83}}, {"hop": 2, "between_forms": ["C", "B"], "atoms_that_move_A": [["Si", 3.15]], "Si_at_the_top": {"height_A": 1.63, "neighbours_A": {"Ni": [2.15, 2.16, 2.19, 2.28], "Si": [2.3, 2.46]}, "next_atom_beyond_those_A": 2.79, "Voronoi_volume_A3": 12.1, "Bader_charge_e": 0.41}, "top_over_its_two_ends_eV": {"r²SCAN": [1.41, 1.52]}, "top_over_the_lowest_form_eV": {"r²SCAN": 1.9}}], "lowest_route_along_[001]": {"hops_in_a_repeat": 22, "repeat_A": {"[001]": 5.57, "[1-10]": 6.11}, "highest_hop": 2, "migration_barrier_eV": {"r²SCAN": 1.9, "PBEsol": 1.97, "RPBE": 1.74}}, "lowest_route_along_[1-10]": {"hops_in_a_repeat": 22, "repeat_A": {"[001]": 5.57, "[1-10]": 6.11}, "highest_hop": 2, "migration_barrier_eV": {"r²SCAN": 1.9, "PBEsol": 1.97, "RPBE": 1.74}}}], "result": {"in the perfect crystal": {"migration_barrier_eV": {"r²SCAN": 1.34, "PBEsol": 1.4, "RPBE": 1.23}}, "along [001]": {"migration_barrier_eV": {"r²SCAN": 1.9, "PBEsol": 1.97, "RPBE": 1.74}}, "along [1-10]": {"migration_barrier_eV": {"r²SCAN": 1.9, "PBEsol": 1.97, "RPBE": 1.74}}, "segregation_energy_eV_negative_if_bound": {"r²SCAN": -1.19, "PBEsol": -1.24, "RPBE": -1.11}, "easiest_top_over_the_lowest_state_in_the_perfect_crystal_eV": {"r²SCAN": 0.71, "PBEsol": 0.73, "RPBE": 0.63}, "easiest_direction_less_the_perfect_crystal_eV": {"r²SCAN": 0.56, "PBEsol": 0.57, "RPBE": 0.5}, "agreement": "The methods agree on the sign. In r²SCAN, PBEsol and RPBE the migration barrier is higher along the boundary. They span 0.07 eV, or 12% of the largest.", "with_the_segregation_energy_counted": {"about": "That difference plus the segregation energy is the change in the activation energy of the flux that this defect carries, while it's dilute and in equilibrium with the perfect crystal. A strongly bound one soon fills its sites, and then gains less. Another defect may carry more.", "easiest_direction_less_the_perfect_crystal_eV": {"r²SCAN": -0.63, "PBEsol": -0.67, "RPBE": -0.6}, "agreement": "The methods agree on the sign. In r²SCAN, PBEsol and RPBE that flux has a lower activation energy along the boundary. They span 0.07 eV, or 10% of the largest."}, "log10_rates": {"about": "The common logarithm of (kT/h) exp(−E/kT), per second, with that migration barrier as E. The prefactor is assumed, and entropies and correlation are left out, so it may be off by a few powers of ten. It's for a defect that is already there.", "at_100_C": {"easiest direction": {"r²SCAN": -12.8, "PBEsol": -13.7, "RPBE": -10.6, "spread": 3.1}, "perfect crystal": {"r²SCAN": -5.2, "PBEsol": -6.0, "RPBE": -3.7, "spread": 2.3}}, "at_400_C": {"easiest direction": {"r²SCAN": -1.1, "PBEsol": -1.6, "RPBE": 0.1, "spread": 1.7}, "perfect crystal": {"r²SCAN": 3.1, "PBEsol": 2.7, "RPBE": 3.9, "spread": 1.2}}}}, "structures": {"of": "Mg in place of Si, with one Si vacancy, at the boundary, relaxed in r²SCAN", "cell_A": [[5.5689, 6.1081, 0.0], [-5.5689, 6.1081, 0.0], [0.0, 0.0, 25.0817]], "boundary_at_z_A": 12.54, "symbols": "Ni Ni Ni Ni Ni Ni Ni Ni Ni Ni Ni Ni Si Si Si Si Si Si Si Si Si Si Si Si Ni Ni Ni Ni Ni Ni Ni Ni Ni Ni Ni Ni Ni Ni Ni Ni Ni Ni Ni Ni Ni Ni Ni Ni Ni Ni Ni Ni Ni Ni Ni Ni Ni Ni Ni Ni Ni Ni Ni Ni Ni Ni Ni Ni Ni Ni Ni Ni Ni Ni Ni Ni Ni Ni Ni Ni Ni Ni Ni Ni Si Si Si Si Si Si Si Si Si Si Si Si Si Si Si Si Si Si Si Si Si Si Si Si Si Si Si Si Si Si Si Si Si Si Si Si Si Si Si Si Si Si Si Si Si Si Si Si Si Si Si Si Si Si Si Si Si Si Mg", "lowest_form_A": [[5.26, 5.53, 0.01], [3.11, 4.83, 1.3], [0.39, 1.62, 1.34], [3.17, 4.68, 23.75], [0.33, 1.78, 23.78], [2.47, 2.48, 25.08], [5.26, 11.64, 0.01], [3.11, 10.94, 1.3], [0.39, 7.73, 1.34], [3.17, 10.78, 23.75], [0.33, 7.89, 23.78], [2.47, 8.59, 25.08], [4.61, 3.31, 0.41], [3.81, 0.9, 0.97], [0.95, 5.47, 1.93], [3.74, 2.42, 23.15], [1.02, 3.96, 24.11], [1.82, 0.26, 24.67], [4.61, 9.42, 0.41], [3.81, 7.01, 0.97], [0.95, 11.58, 1.93], [3.74, 8.52, 23.15], [1.02, 10.06, 24.11], [1.82, 6.37, 24.67], [5.22, 3.77, 2.74], [2.46, 0.8, 2.87], [0.34, 5.93, 4.18], [3.13, 2.95, 4.2], [5.23, 1.98, 5.56], [2.45, 5.1, 5.58], [0.34, 4.11, 6.94], [3.13, 1.12, 7.04], [5.21, 0.18, 8.36], [2.44, 3.28, 8.35], [0.33, 2.31, 9.67], [3.11, 5.43, 9.76], [2.39, 1.42, 11.23], [5.2, 4.5, 11.06], [3.21, 3.59, 12.53], [0.29, 0.56, 12.55], [2.55, 1.17, 13.79], [5.11, 4.59, 13.93], [0.34, 2.3, 15.26], [3.1, 5.29, 15.46], [5.22, 0.16, 16.69], [2.45, 3.12, 16.72], [0.33, 4.11, 18.07], [3.12, 0.99, 18.11], [5.24, 2.0, 19.49], [2.45, 4.99, 19.55], [0.34, 5.98, 20.87], [3.13, 2.85, 20.91], [5.24, 3.84, 22.21], [2.44, 0.7, 22.34], [5.22, 9.87, 2.74], [2.45, 6.91, 2.87], [0.34, 12.04, 4.17], [3.13, 9.06, 4.2], [5.23, 8.08, 5.54], [2.45, 11.21, 5.57], [0.35, 10.22, 6.94], [3.12, 7.22, 7.01], [5.23, 6.25, 8.35], [2.45, 9.4, 8.39], [0.33, 8.38, 9.76], [3.14, 11.55, 9.8], [2.39, 7.54, 11.19], [5.29, 10.4, 11.18], [3.14, 9.77, 12.5], [0.42, 6.32, 12.49], [2.44, 7.28, 13.8], [5.25, 10.45, 13.86], [0.33, 8.45, 15.32], [3.15, 11.39, 15.32], [5.24, 6.26, 16.68], [2.45, 9.26, 16.71], [0.35, 10.22, 18.06], [3.12, 7.1, 18.1], [5.23, 8.11, 19.48], [2.45, 11.1, 19.53], [0.34, 12.09, 20.87], [3.13, 8.96, 20.91], [5.24, 9.95, 22.21], [2.44, 6.81, 22.34], [1.89, 3.08, 2.24], [4.67, 1.54, 3.28], [3.72, 5.17, 3.64], [0.94, 3.67, 4.65], [1.86, 1.25, 5.11], [4.64, 5.82, 6.08], [3.72, 3.39, 6.47], [0.93, 1.85, 7.46], [1.82, 5.53, 7.87], [4.65, 3.98, 8.9], [3.72, 1.6, 9.39], [0.9, 6.09, 10.26], [1.93, 3.66, 10.62], [3.71, 5.86, 12.11], [1.07, 2.7, 12.91], [1.85, 5.05, 13.57], [4.75, 0.58, 14.39], [3.72, 2.98, 14.74], [0.88, 4.52, 15.83], [1.89, 0.9, 16.12], [4.62, 2.41, 17.19], [3.72, 4.83, 17.64], [0.93, 0.28, 18.59], [1.86, 2.72, 18.99], [4.65, 4.26, 19.98], [3.72, 0.59, 20.42], [0.93, 2.1, 21.43], [1.88, 4.58, 21.8], [4.68, 0.02, 22.84], [1.89, 9.19, 2.24], [4.66, 7.65, 3.28], [3.72, 11.28, 3.64], [0.94, 9.78, 4.65], [1.85, 7.36, 5.11], [4.63, 11.94, 6.09], [3.71, 9.49, 6.47], [0.92, 7.99, 7.51], [1.86, 11.63, 7.88], [4.64, 10.14, 8.89], [3.68, 7.67, 9.27], [0.93, 12.26, 10.28], [1.82, 9.85, 10.65], [4.54, 8.26, 11.59], [3.78, 11.97, 12.11], [1.71, 11.21, 13.43], [4.58, 6.76, 14.47], [3.61, 9.08, 14.7], [0.93, 10.66, 15.76], [1.84, 7.04, 16.15], [4.62, 8.52, 17.17], [3.7, 10.96, 17.59], [0.92, 6.39, 18.6], [1.87, 8.82, 18.99], [4.64, 10.37, 19.98], [3.72, 6.7, 20.41], [0.93, 8.21, 21.44], [1.89, 10.69, 21.8], [4.68, 6.13, 22.84], [5.98, 2.64, 12.64]], "top_of_the_easiest_route_A": [[5.26, 5.53, 0.01], [3.11, 4.83, 1.3], [0.39, 1.62, 1.34], [3.17, 4.68, 23.75], [0.33, 1.78, 23.78], [2.47, 2.48, 25.08], [5.26, 11.64, 0.01], [3.11, 10.94, 1.3], [0.39, 7.73, 1.34], [3.17, 10.78, 23.75], [0.33, 7.89, 23.78], [2.47, 8.59, 25.08], [4.61, 3.31, 0.41], [3.81, 0.9, 0.97], [0.95, 5.47, 1.93], [3.74, 2.42, 23.15], [1.02, 3.96, 24.11], [1.82, 0.26, 24.67], [4.61, 9.42, 0.41], [3.81, 7.01, 0.97], [0.95, 11.58, 1.93], [3.74, 8.52, 23.15], [1.02, 10.06, 24.11], [1.82, 6.37, 24.67], [5.23, 3.75, 2.74], [2.46, 0.79, 2.87], [0.33, 5.9, 4.16], [3.13, 2.93, 4.2], [5.22, 1.95, 5.53], [2.46, 5.05, 5.54], [0.32, 4.04, 6.91], [3.11, 1.08, 7.04], [5.25, 0.08, 8.32], [2.46, 3.17, 8.4], [0.3, 2.22, 9.94], [3.08, 5.29, 9.52], [2.48, 1.44, 11.2], [5.64, 4.24, 11.42], [3.1, 3.55, 12.6], [0.43, 0.68, 12.43], [2.48, 1.31, 13.86], [5.16, 4.52, 13.91], [0.35, 2.38, 15.26], [3.15, 5.37, 15.36], [5.24, 0.22, 16.7], [2.44, 3.21, 16.75], [0.35, 4.18, 18.08], [3.12, 1.05, 18.13], [5.23, 2.05, 19.5], [2.45, 5.03, 19.54], [0.34, 6.01, 20.88], [3.13, 2.88, 20.91], [5.24, 3.85, 22.21], [2.44, 0.71, 22.34], [5.22, 9.86, 2.74], [2.46, 6.89, 2.87], [0.35, 12.02, 4.17], [3.12, 9.03, 4.22], [5.23, 8.03, 5.58], [2.44, 11.18, 5.62], [0.36, 10.15, 7.02], [3.14, 7.17, 6.97], [5.22, 6.24, 8.34], [2.48, 9.32, 8.44], [0.31, 8.33, 9.63], [3.18, 11.48, 9.91], [2.06, 7.9, 11.26], [5.33, 10.55, 11.29], [3.09, 9.86, 12.74], [0.35, 6.67, 12.55], [2.47, 7.43, 13.9], [5.22, 10.64, 13.91], [0.35, 8.49, 15.33], [3.11, 11.44, 15.32], [5.24, 6.35, 16.66], [2.44, 9.32, 16.75], [0.34, 10.29, 18.07], [3.14, 7.17, 18.14], [5.24, 8.15, 19.5], [2.44, 11.14, 19.52], [0.35, 12.12, 20.87], [3.13, 8.99, 20.92], [5.24, 9.96, 22.21], [2.44, 6.82, 22.34], [1.89, 3.08, 2.24], [4.66, 1.52, 3.28], [3.73, 5.16, 3.62], [0.93, 3.62, 4.65], [1.86, 1.22, 5.12], [4.67, 5.74, 6.08], [3.72, 3.34, 6.5], [0.9, 1.83, 7.56], [1.8, 5.46, 7.76], [4.82, 4.04, 9.08], [3.72, 1.46, 9.27], [1.01, 6.12, 10.26], [1.94, 3.73, 10.64], [4.64, 2.2, 11.55], [0.9, 2.84, 12.82], [1.79, 5.18, 13.5], [4.66, 0.7, 14.47], [3.68, 3.05, 14.81], [0.94, 4.62, 15.81], [1.88, 0.97, 16.16], [4.62, 2.47, 17.22], [3.72, 4.93, 17.61], [0.93, 0.34, 18.59], [1.86, 2.77, 19.0], [4.64, 4.3, 19.98], [3.72, 0.62, 20.43], [0.94, 2.12, 21.44], [1.88, 4.6, 21.8], [4.67, 0.03, 22.84], [1.9, 9.18, 2.25], [4.67, 7.64, 3.29], [3.7, 11.26, 3.66], [0.94, 9.77, 4.68], [1.84, 7.32, 5.09], [4.62, 11.9, 6.08], [3.68, 9.44, 6.5], [0.95, 7.91, 7.44], [1.88, 11.55, 7.98], [4.69, 10.12, 8.88], [3.48, 7.43, 9.26], [0.95, 12.13, 10.3], [3.9, 8.97, 10.91], [3.77, 12.02, 12.22], [0.97, 8.92, 13.07], [1.66, 11.39, 13.44], [4.66, 6.8, 14.33], [3.72, 9.15, 14.82], [0.91, 10.73, 15.8], [1.88, 7.08, 16.19], [4.64, 8.59, 17.2], [3.72, 11.03, 17.59], [0.94, 6.45, 18.61], [1.86, 8.88, 19.01], [4.64, 10.41, 19.98], [3.73, 6.73, 20.43], [0.94, 8.23, 21.45], [1.88, 10.71, 21.8], [4.68, 6.14, 22.84], [3.72, 6.0, 11.85]]}, "run_times": ["search for forms and paths on the learned potential PET-MAD (143 atoms): 1,435 s on 16 vCPUs (Intel Xeon).", "r²SCAN relaxations of forms, paths and saddles in the DFT code, 13 runs (143 atoms): 11 to 114 s each on one H100.", "force constants on the learned potential PET-MAD, from which DFT's optimiser starts, 10 runs (143 atoms): 49 to 114 s each on 8 vCPUs (AMD EPYC, Intel Xeon).", "search for forms and paths on the learned potential PET-MAD, 12 runs (95 to 143 atoms): 2 to 942 s each on 8 vCPUs (AMD EPYC, Intel Xeon).", "r²SCAN single point, with a search for lower electronic states, in the DFT code, 7 runs (143 atoms): 38 to 42 s each on one H100.", "PBEsol stresses of the perfect crystal, for its lattice, in the DFT code (8 atoms): 54 s on 16 vCPUs (AMD EPYC).", "PBEsol single point, with a search for lower electronic states, in the DFT code, 2 runs (143 atoms): 23 s each on one H100.", "RPBE stresses of the perfect crystal, for its lattice, in the DFT code (8 atoms): 49 s on 16 vCPUs (AMD EPYC).", "RPBE single point, with a search for lower electronic states, in the DFT code, 2 runs (143 atoms): 20 to 22 s each on one H100.", "r²SCAN single point, with a search for lower electronic states, in the DFT code (144 atoms): 32 s on one H200.", "PBEsol single point, with a search for lower electronic states, in the DFT code (144 atoms): 21 s on one H200.", "RPBE single point, with a search for lower electronic states, in the DFT code (144 atoms): 19 s on one H200.", "r²SCAN relaxations of forms, paths and saddles in the DFT code, 25 runs (95 atoms): 157 to 728 s each on 8 vCPUs (AMD EPYC 9755).", "r²SCAN single point, with a search for lower electronic states, in the DFT code, 8 runs (95 to 96 atoms): 413 to 752 s each on 8 vCPUs (AMD EPYC, AMD EPYC 9755).", "PBEsol single point, with a search for lower electronic states, in the DFT code, 4 runs (95 to 96 atoms): 172 to 295 s each on 8 vCPUs (AMD EPYC, AMD EPYC 9755).", "RPBE single point, with a search for lower electronic states, in the DFT code, 4 runs (95 to 96 atoms): 156 to 307 s each on 8 vCPUs (AMD EPYC, AMD EPYC 9755)."]}